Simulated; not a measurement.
{"material": "amorphous Si₇₈Sc₁₃Ti₉ oxide", "family": "silicate, aluminate and oxynitride glasses", "design": {"Al": 0, "Mg": 0, "Sr": 0, "La": 0, "Y": 0, "Sc": 13, "Ta": 0, "Ti": 9, "nitrogen": 0}, "nominal_atomic_percent": {"Si": 26.58, "Sc": 4.43, "Ti": 3.07, "O": 65.93}, "method": "One small cell of this glass, which a learned potential quenched from the melt. r²SCAN in the DFT code relaxed the atoms without spin, in a cell whose volume the potential had set, and HSE06 was run on the result. A gap lies between a cell's highest filled and lowest empty levels at Γ, so tail and defect states count. The formation energy is from the elements' crystals and O₂ and N₂ molecules, with no correction. The quench is many orders of magnitude faster than any real melt's, and the glass has no hydrogen or pores, so a deposited film may be denser or lighter. This composition may crystallise or unmix when it is really melted.", "check_against_measurements": "None of these values has been checked against measurements.", "atoms_in_the_cell": {"O": 54, "Sc": 4, "Si": 21, "Ti": 3}, "shows_crystalline_order": false, "formation_energy_ev_per_atom": -3.019, "r2scan_gap_ev": 3.424, "hse06_gap_ev": 4.754, "relaxation": {"converged": true, "steps": 15, "energy_change_ev": -0.184, "largest_force_left_ev_per_angstrom": 0.034}, "structure_from_the_learned_potential": {"cubic_cell_side_angstrom": 10.688, "positions_angstrom": {"O": [[9.108, 1.13, 1.253], [0.146, 6.396, 1.961], [7.636, 0.297, 9.791], [9.379, 9.242, 9.431], [8.558, 6.133, 3.406], [5.5, 9.751, 5.551], [5.888, 3.872, 6.166], [6.494, 0.831, 1.437], [7.746, 3.082, 7.639], [1.103, 1.037, 1.336], [10.138, 7.994, 3.908], [6.841, 3.139, 2.626], [2.344, 6.373, 10.136], [10.477, 2.407, 3.149], [7.369, 7.728, 9.98], [10.41, 4.601, 4.142], [1.028, 9.567, 5.316], [8.035, 2.918, 5.006], [5.015, 10.154, 8.126], [3.274, 0.815, 9.575], [3.502, 7.849, 1.369], [1.028, 1.186, 6.521], [3.525, 5.413, 5.613], [2.513, 9.946, 7.462], [6.266, 6.192, 8.056], [3.775, 4.269, 0.112], [7.457, 9.677, 7.483], [6.348, 1.248, 6.598], [0.53, 1.528, 9.156], [10.314, 10.495, 3.2], [4.506, 5.108, 3.118], [10.343, 3.208, 7.273], [8.62, 5.327, 6.694], [9.358, 0.65, 7.666], [9.913, 6.803, 9.99], [4.36, 2.367, 2.006], [7.469, 2.682, 10.526], [1.714, 8.927, 2.876], [5.86, 6.41, 5.071], [3.232, 8.857, 9.645], [8.924, 8.121, 1.371], [1.9, 3.907, 2.53], [5.531, 1.137, 3.93], [9.052, 4.347, 1.16], [4.887, 6.881, 10.125], [3.228, 0.41, 5.174], [6.875, 5.21, 10.455], [1.33, 3.965, 10.283], [1.738, 3.355, 5.109], [3.571, 7.388, 3.961], [4.235, 9.719, 3.147], [0.824, 5.891, 6.329], [2.799, 4.499, 8.173], [9.133, 4.408, 9.309]], "Sc": [[0.012, 5.365, 0.303], [9.934, 6.169, 5.217], [8.527, 3.929, 3.255], [1.883, 1.866, 10.45]], "Si": [[8.493, 10.314, 8.586], [6.364, 6.527, 9.657], [5.85, 1.885, 2.518], [0.484, 9.299, 3.826], [9.541, 7.134, 2.544], [3.514, 10.169, 8.735], [7.704, 1.196, 0.427], [4.379, 6.079, 4.424], [8.934, 7.988, 10.384], [2.64, 4.791, 9.746], [1.974, 10.633, 6.122], [10.444, 1.061, 2.176], [10.668, 1.617, 7.677], [9.022, 4.044, 7.714], [7.022, 2.659, 6.214], [3.478, 7.536, 10.489], [4.62, 10.599, 4.458], [0.875, 3.526, 3.752], [8.073, 4.151, 10.571], [6.084, 10.374, 6.949], [3.259, 8.472, 2.819]], "Ti": [[3.656, 4.007, 1.953], [2.107, 4.672, 6.412], [6.604, 5.497, 6.443]]}}, "structure_relaxed_by_dft": {"cubic_cell_side_angstrom": 10.688, "positions_angstrom": {"O": [[9.079, 1.143, 1.358], [0.157, 6.355, 1.929], [7.637, 0.217, 9.892], [9.391, 9.194, 9.403], [8.576, 6.125, 3.389], [5.457, 9.798, 5.562], [5.664, 3.776, 6.053], [6.459, 0.835, 1.494], [7.514, 3.383, 7.548], [1.082, 1.092, 1.322], [10.172, 7.962, 3.863], [6.842, 3.159, 2.601], [2.388, 6.416, 10.136], [10.509, 2.387, 3.232], [7.429, 7.629, 9.884], [10.42, 4.608, 4.15], [1.032, 9.5, 5.32], [7.946, 3.05, 5.026], [4.971, 10.225, 8.133], [3.194, 0.866, 9.524], [3.603, 7.857, 1.368], [0.922, 1.114, 6.514], [3.57, 5.541, 5.597], [2.475, 9.93, 7.469], [6.261, 6.053, 8.032], [3.811, 4.35, 0.171], [7.385, 9.621, 7.555], [6.435, 1.219, 6.637], [0.42, 1.572, 9.135], [10.395, 10.465, 3.188], [4.546, 5.14, 3.113], [10.169, 3.124, 7.209], [8.696, 5.394, 6.68], [9.244, 0.623, 7.694], [9.968, 6.752, 9.95], [4.349, 2.405, 2.049], [7.487, 2.628, 10.518], [1.792, 8.856, 2.898], [5.994, 6.294, 5.103], [3.241, 8.914, 9.684], [8.939, 8.066, 1.321], [1.914, 3.907, 2.582], [5.509, 1.215, 3.99], [9.044, 4.349, 1.136], [4.922, 6.92, 10.049], [3.171, 0.407, 5.18], [6.839, 5.152, 10.459], [1.388, 3.991, 10.265], [1.78, 3.396, 5.167], [3.818, 7.485, 3.964], [4.24, 9.834, 3.117], [0.888, 5.872, 6.311], [2.866, 4.543, 8.193], [9.096, 4.362, 9.278]], "Sc": [[0.015, 5.326, 0.3], [9.991, 6.176, 5.223], [8.512, 3.964, 3.25], [1.797, 1.884, 10.39]], "Si": [[8.437, 10.262, 8.639], [6.376, 6.451, 9.612], [5.838, 1.918, 2.548], [0.535, 9.245, 3.81], [9.553, 7.1, 2.505], [3.468, 10.206, 8.732], [7.694, 1.173, 0.497], [4.511, 6.109, 4.419], [8.969, 7.917, 10.338], [2.694, 4.834, 9.768], [1.93, 10.601, 6.125], [10.464, 1.073, 2.21], [10.561, 1.577, 7.658], [8.97, 4.081, 7.681], [6.886, 2.669, 6.165], [3.521, 7.568, 10.475], [4.586, 10.655, 4.472], [0.896, 3.529, 3.815], [8.058, 4.107, 10.558], [6.06, 10.363, 6.971], [3.365, 8.509, 2.81]], "Ti": [[3.655, 4.039, 1.991], [2.224, 4.722, 6.418], [6.627, 5.276, 6.47]]}}, "run_times": ["a learned potential's quench at 7 K/ps in LAMMPS, 4 melts to a run, 4 runs (399 atoms): 3,523 to 4,602 s each on 4 vCPUs (AMD EPYC).", "a learned potential's quench of 6 small cells in LAMMPS (79 atoms): 193 s on 4 vCPUs (AMD EPYC).", "r²SCAN relaxation, 6 runs (79 to 82 atoms): 66 to 145 s each on 16 vCPUs (Intel Xeon).", "r²SCAN single point, 6 runs (79 to 82 atoms): 7 to 21 s each on 16 vCPUs (Intel Xeon).", "HSE06 single point, 6 runs (79 to 82 atoms): 18 to 39 s each on 16 vCPUs (Intel Xeon)."]}